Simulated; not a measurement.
{"material": "P6/mmm NbB₂(10-11) on P6₃/mmc Al₅C₃N(0001)", "family": "metals on semiconductors and insulators", "design": {"substrate": "Al5C3N", "film": "NbB2", "fit": 1}, "method": "One abrupt interface between two stoichiometric slabs in vacuum, at 0 K, with the film strained to the substrate. Indices are on the axes of each space group's standard setting. Each crystal was relaxed beforehand in r²SCAN+rVV10 in VASP. The learned potential PET-MAD ranked its faces and endings, and with D3 chose the arrangement, and but for magnetic metals and some other magnets set the film's thinning and inner displacements and each slab's far face, which DFT holds as they are. r²SCAN+rVV10 in our DFT code (PAW, 480 eV, dipole correction) relaxed up to 6 Å on each side of the interface, and the same atoms of each slab alone, for up to three pairs of endings. The values are those of the pair with the highest work of separation less the cost of its two cuts, which is the potential's less what the bare slabs gain in DFT. Band edges are those of the unstrained bulk crystals in HSE06, plus any spin–orbit shift from r²SCAN in VASP, lined up by the atoms' potentials in each slab's middle, and followed to the interface along any field there.", "check_against_measurements": {"summary": "The barriers were compared with published measurements on 249 pairs, whatever face was measured and with a pair's two barriers related by its measured gap, and were 0.45 eV off for electrons and 0.53 for holes (root mean square), with the largest misses on wide gaps. Their differences between two substrates under one metal beat predicting none, though for electrons only narrowly without the gaps of over 5 eV, but those between two metals on one substrate didn't: they were 0.44 eV off against 0.38, though 70% of those measured at 0.2 eV or more had the right sign. The works were compared with those of 62 pairs, mostly from liquid drops on ceramics or glass and then raised by 28% (the median by which the solid metals' calculated surface energies exceed their liquids' measured surface tensions), and were 0.76 J/m² too high on average, most of all on nitrides, SiC and diamond, and their differences were worse than predicting none (1.04 against 0.54 J/m²). The dipole is unchecked. Where two metals' barriers were calculated to differ by 0.65 eV or more, the measured difference was typically a third of that, so a ranking of metals is the calculation's, and may not hold in real contacts. The 25 electron barriers that were calculated at 0.6 eV or less, with 1.5 eV or more for holes, were 0.5 eV too low on average. About a fifth of the library was added after this comparison: most of its magnets, ordered alloys and semimetals, every crystal of over 24 atoms, and those with Pr, Nd or a noble gas. Eleven electron barriers with those metals, seven of them Cr's, were then 0.77 eV off, or 0.43 without Cr on BN, which was 2.2 eV too low. Three more were stopped unfinished.", "properties": {"electron barrier": {"bar": "missed, with an error in a change of substrate of 0.63 eV, against a bar of 0.40 and 1.31 for predicting no change", "least_change_taken_as_resolved": "0.65 eV"}, "hole barrier": {"bar": "missed, with an error in a change of substrate of 0.80 eV, against a bar of 0.40 and 1.71 for predicting no change", "least_change_taken_as_resolved": "0.8 eV"}}, "failed": {"a barrier's change between two metals on one substrate": "an error of 0.44 eV, against a bar of 0.40 and 0.38 for predicting no change", "work of separation": "an error in a change of 1.04 J/m², against a bar of 0.45 and 0.54 for predicting no change"}}, "known_limit": "Against measurements of liquid metals on crystals with a gap, this method's works of separation did worse than predicting no change. They are those of ideal, clean faces, and can be many times the measured ones, above all on diamond, SiC and nitrides.", "warnings": ["Nothing tests how far the two crystals would react in time, or whether this interface could be grown. Other faces, endings or oxygen contents can give very different values."], "substrate": {"formula": "Al5C3N", "space_group": "P6_3/mmc", "lattice_lengths_A": [3.322, 3.322, 20.757], "face": "(0001)", "cells_in_the_ending": 1, "outer_planes_before_relaxing": "AlC, Al at 2.2 Å", "on_the_relaxed_bare_face": "each element's outermost atom lies at a depth of 0.0 Å for Al, 0.2 Å for C and 8.4 Å for N", "hse06_gap_eV": 2.3, "r2scan_rvv10_gap_without_spin_orbit_coupling_eV": 1.8, "spin_orbit_coupling_included": false, "bare_ionisation_energy_eV": 4.83, "bare_electron_affinity_eV": 2.53}, "film": {"formula": "NbB2", "space_group": "P6/mmm", "lattice_lengths_A": [3.098, 3.098, 3.32], "face": "(10-11)", "cells_in_the_ending": 1, "outer_planes_before_relaxing": "B, Nb at 0.3 Å, B at 0.7 Å, B at 2.1 Å", "on_the_relaxed_bare_face": "each element's outermost atom lies at a depth of 0.0 Å for B and 0.4 Å for Nb", "note": "The lattice lengths are the unstrained crystal's, and the bare levels the strained film's.", "bare_work_function_eV": 4.42}, "fit": "5 cells of NbB₂(10-11) on 7 of Al₅C₃N(0001), with [4-51-3] along [5-4-10], in 66.9 Å² and 216 atoms; the film is strained by +3.0% and −1.7% in the plane and +0.2% along its normal", "values": {"electron_barrier_eV": 0.42, "hole_barrier_eV": 1.88, "work_of_separation_J_per_m2": 1.5, "shortest_distance_across_A": 1.82, "interface_dipole_eV": 1.47}, "standard_errors": {}, "definitions": {"electron_barrier_eV": "The substrate's conduction edge less the Fermi level.", "hole_barrier_eV": "The Fermi level less the substrate's valence edge.", "work_of_separation_J_per_m2": "The energy to part the interface into two relaxed slabs, with the film still strained.", "shortest_distance_across_A": "The shortest distance between an atom of the substrate and one of the film.", "interface_dipole_eV": "How far joining raises the film's levels against the substrate's, from where a common vacuum level puts them."}, "search": ["the learned potential PET-MAD, with D3's dispersion, relaxed 32 placings of 2 pairs of endings, and has a work of separation of 1.68 J/m² for this one", "Al₅C₃N ends, before relaxing and in one cell of its face, in AlC, Al at 2.2 Å", "NbB₂ ends, before relaxing and in one cell of its face, in B, Nb at 0.3 Å, B at 0.7 Å, B at 2.1 Å"], "other_endings": ["in the same DFT with Al₅C₃N ending in AlN, AlC at 2.1 Å, which ranks 0.45 J/m² behind: electron barrier 0.67 eV, hole barrier 1.63 eV, dipole +0.78 eV and work of separation 1.05 J/m², with a bare ionisation energy of 5.27 eV for Al₅C₃N and B–N nearest across (its joined cell's furthest atom, of B, moved 0.37 Å)"], "bonding": "shortest distance across 1.82 Å (B–C, the film's atom first); contacts within 1.17 times their covalent radii and 0.7 Å of both atoms' shortest: B–C 3.0 per nm² at 1.82–1.84 Å, B–Al 7.5 per nm² at 2.14–2.27 Å, Nb–C 4.5 per nm² at 2.54–2.69 Å, Nb–Al 12.0 per nm² at 2.81–3.14 Å", "structure": {"cell_A": [[-1.661, 8.631, 0.0], [-6.645, -5.754, 0.0], [0.0, 0.0, 44.8]], "symbols": "Al N Al C Al C Al C Al Al N Al C Al C Al C Al Al N Al C Al C Al C Al Al N Al C Al C Al C Al Al N Al C Al C Al C Al Al N Al C Al C Al C Al Al N Al C Al C Al C Al Al N Al C Al C Al C Al Al N Al C Al C Al C Al Al N Al C Al C Al C Al Al N Al C Al C Al C Al Al N Al C Al C Al C Al Al N Al C Al C Al C Al Al N Al C Al C Al C Al B Nb B B Nb B B Nb B B Nb B B Nb B B Nb B B Nb B B Nb B B Nb B B Nb B B Nb B B Nb B B Nb B B Nb B B Nb B B Nb B B Nb B B Nb B B Nb B B Nb B B Nb B B Nb B B Nb B B Nb B B Nb B B Nb B B Nb B B Nb B B Nb B B Nb B", "substrate_atoms": 126, "positions_from_the_learned_potential_A": [[-3.32, -1.92, 6.66], [-4.98, -2.88, 6.52], [-4.98, -2.88, 8.55], [-3.32, -1.92, 8.87], [-3.32, -1.92, 10.78], [-4.98, -2.88, 11.77], [-4.98, -0.96, 12.76], [-4.98, -0.96, 14.68], [-4.98, -2.88, 14.97], [-4.98, -0.96, 16.96], [-4.98, -2.88, 16.96], [-4.98, -2.88, 18.95], [-4.98, -0.96, 19.24], [-5.01, -0.96, 21.15], [-5.01, -2.87, 22.16], [-3.37, -1.91, 23.09], [-3.42, -1.91, 25.02], [-5.04, -2.89, 25.26], [-4.98, 0.96, 6.66], [-6.64, -0.0, 6.52], [-6.64, -0.0, 8.55], [-4.98, 0.96, 8.87], [-4.98, 0.96, 10.78], [-6.64, 0.0, 11.77], [-6.64, 1.92, 12.76], [-6.64, 1.92, 14.68], [-6.64, 0.0, 14.97], [-6.64, 1.92, 16.96], [-6.64, 0.0, 16.96], [-6.64, 0.0, 18.95], [-6.64, 1.92, 19.24], [-6.64, 1.92, 21.15], [-6.64, -0.01, 22.2], [-4.95, 1.0, 23.14], [-4.9, 1.05, 25.07], [-6.59, 0.05, 25.4], [-1.66, 0.96, 6.66], [-3.32, -0.0, 6.52], [-3.32, -0.0, 8.55], [-1.66, 0.96, 8.87], [-1.66, 0.96, 10.78], [-3.32, 0.0, 11.77], [-3.32, 1.92, 12.76], [-3.32, 1.92, 14.68], [-3.32, 0.0, 14.97], [-3.32, 1.92, 16.96], [-3.32, 0.0, 16.96], [-3.32, 0.0, 18.95], [-3.32, 1.92, 19.24], [-3.32, 1.92, 21.15], [-3.32, 0.0, 22.15], [-1.65, 0.92, 23.11], [-1.64, 0.89, 25.05], [-3.32, -0.04, 25.28], [-3.32, 3.83, 6.66], [-4.98, 2.87, 6.52], [-4.98, 2.87, 8.55], [-3.32, 3.83, 8.87], [-3.32, 3.84, 10.78], [-4.98, 2.88, 11.77], [-4.98, 4.8, 12.76], [-4.98, 4.8, 14.68], [-4.98, 2.88, 14.97], [-4.98, 4.8, 16.96], [-4.98, 2.88, 16.96], [-4.98, 2.88, 18.95], [-4.98, 4.8, 19.24], [-4.97, 4.79, 21.15], [-4.98, 2.9, 22.16], [-3.31, 3.86, 23.13], [-3.27, 3.91, 25.04], [-4.96, 2.98, 25.38], [-6.64, 3.83, 6.66], [-8.3, 2.87, 6.52], [-8.3, 2.87, 8.55], [-6.64, 3.83, 8.87], [-6.64, 3.84, 10.78], [0.0, 0.0, 11.77], [-6.64, -3.84, 12.76], [-6.64, -3.84, 14.68], [0.0, 0.0, 14.97], [-6.64, -3.84, 16.96], [0.0, 0.0, 16.96], [0.0, 0.0, 18.95], [-6.64, -3.84, 19.24], [-6.64, -3.83, 21.15], [-8.3, 2.87, 22.16], [-6.64, 3.85, 23.11], [-6.67, 3.86, 25.03], [-8.25, 2.85, 25.22], [-6.64, -1.92, 6.66], [-1.66, 2.87, 6.52], [-1.66, 2.87, 8.55], [-6.64, -1.92, 8.87], [-6.64, -1.92, 10.78], [-1.66, 2.88, 11.77], [-1.66, 4.8, 12.76], [-1.66, 4.8, 14.68], [-1.66, 2.88, 14.97], [-1.66, 4.8, 16.96], [-1.66, 2.88, 16.96], [-1.66, 2.88, 18.95], [-1.66, 4.8, 19.24], [-1.66, 4.79, 21.15], [-1.66, 2.86, 22.18], [-6.69, -1.93, 23.17], [-6.72, -1.92, 25.12], [-1.74, 2.81, 25.32], [-1.66, 6.71, 6.66], [-3.32, 5.75, 6.52], [-3.32, 5.75, 8.55], [-1.66, 6.71, 8.87], [-1.66, 6.71, 10.78], [-3.32, 5.75, 11.77], [-1.66, -0.96, 12.76], [-1.66, -0.96, 14.68], [-3.32, 5.75, 14.97], [-1.66, -0.96, 16.96], [-3.32, 5.75, 16.96], [-3.32, 5.75, 18.95], [-1.66, -0.96, 19.24], [-1.65, -0.97, 21.15], [-3.32, 5.76, 22.16], [-1.65, 6.7, 23.14], [-1.63, 6.71, 25.06], [-3.35, 5.83, 25.31], [-1.69, 0.61, 38.28], [-3.91, -0.23, 37.9], [-1.58, -1.04, 37.85], [-2.18, 7.22, 36.26], [-1.8, 0.65, 35.9], [-7.78, 2.71, 35.57], [-3.04, -0.54, 34.17], [-2.35, 7.28, 33.82], [-2.02, 0.72, 33.47], [-0.92, 0.34, 32.08], [-3.25, -0.46, 31.73], [-2.57, 7.36, 31.37], [-3.47, 1.24, 29.99], [-1.14, 0.43, 29.59], [-3.41, -0.38, 29.29], [-2.35, -0.72, 27.72], [-3.79, 1.31, 27.65], [-1.46, 0.62, 26.78], [-2.69, -2.27, 38.28], [-4.91, -3.11, 37.9], [-4.24, 4.71, 37.85], [-3.18, 4.34, 36.26], [-2.8, -2.23, 35.9], [-2.13, 5.59, 35.57], [-4.03, -3.42, 34.17], [-3.35, 4.4, 33.82], [-3.02, -2.16, 33.47], [-3.58, 6.09, 32.08], [-4.25, -3.34, 31.74], [-3.55, 4.48, 31.38], [-4.48, -1.65, 30.0], [-3.8, 6.18, 29.67], [-4.46, -3.27, 29.31], [-5.03, 4.99, 27.85], [-4.57, -1.57, 27.66], [-3.95, 6.23, 27.38], [-5.35, 3.48, 38.28], [-7.57, 2.64, 37.9], [-5.23, 1.84, 37.85], [-4.17, 1.47, 36.26], [-5.46, 3.52, 35.9], [-3.12, 2.71, 35.57], [-6.69, 2.34, 34.17], [-4.34, 1.53, 33.82], [-5.67, 3.6, 33.47], [-4.58, 3.22, 32.08], [-6.9, 2.41, 31.74], [-4.55, 1.6, 31.39], [-5.5, -4.53, 29.99], [-4.81, 3.29, 29.71], [-7.14, 2.48, 29.29], [-6.06, 2.09, 27.89], [-5.58, -4.5, 27.56], [-4.98, 3.33, 27.48], [-0.7, 3.48, 38.28], [-2.92, 2.64, 37.9], [-0.58, 1.84, 37.85], [-6.17, -4.29, 36.26], [-0.81, 3.52, 35.9], [-5.12, -3.04, 35.57], [-2.04, 2.34, 34.17], [-6.34, -4.23, 33.82], [-1.02, 3.6, 33.47], [-6.57, -2.54, 32.08], [-2.26, 2.42, 31.71], [-6.56, -4.15, 31.37], [-2.49, 4.1, 29.97], [-6.79, -2.47, 29.6], [-2.42, 2.48, 29.22], [-1.34, 2.16, 27.63], [-2.77, 4.18, 27.57], [-6.9, -2.28, 26.85], [-6.34, 0.61, 38.28], [-1.92, 5.52, 37.9], [-6.23, -1.04, 37.85], [-5.17, -1.41, 36.26], [-6.45, 0.65, 35.9], [-4.12, -0.16, 35.57], [-1.04, 5.21, 34.17], [-5.34, -1.35, 33.82], [-6.67, 0.72, 33.47], [-5.58, 0.34, 32.08], [-1.26, 5.29, 31.72], [-5.56, -1.29, 31.39], [-1.51, 6.98, 29.97], [-5.79, 0.39, 29.7], [-1.47, 5.34, 29.25], [-7.01, -0.78, 27.8], [-1.71, 7.01, 27.52], [-5.97, 0.47, 27.44]], "relaxed_positions_A": [[-3.32, -1.92, 6.66], [-4.98, -2.88, 6.52], [-4.98, -2.88, 8.55], [-3.32, -1.92, 8.87], [-3.32, -1.92, 10.78], [-4.98, -2.88, 11.77], [-4.98, -0.96, 12.76], [-4.98, -0.96, 14.68], [-4.98, -2.88, 14.97], [-4.98, -0.96, 16.96], [-4.98, -2.88, 16.96], [-4.98, -2.88, 18.95], [-4.98, -0.96, 19.24], [-5.01, -0.96, 21.16], [-5.01, -2.88, 22.14], [-3.35, -1.92, 23.08], [-3.39, -1.93, 24.97], [-4.99, -2.9, 25.31], [-4.98, 0.96, 6.66], [-6.64, -0.0, 6.52], [-6.64, -0.0, 8.55], [-4.98, 0.96, 8.87], [-4.98, 0.96, 10.78], [-6.64, 0.0, 11.77], [-6.64, 1.92, 12.76], [-6.64, 1.92, 14.68], [-6.64, 0.0, 14.97], [-6.64, 1.92, 16.96], [-6.64, 0.0, 16.96], [-6.64, 0.0, 18.95], [-6.64, 1.92, 19.24], [-6.65, 1.92, 21.17], [-6.64, -0.01, 22.19], [-4.94, 0.99, 23.14], [-4.89, 1.03, 25.04], [-6.57, 0.05, 25.47], [-1.66, 0.96, 6.66], [-3.32, -0.0, 6.52], [-3.32, -0.0, 8.55], [-1.66, 0.96, 8.87], [-1.66, 0.96, 10.78], [-3.32, 0.0, 11.77], [-3.32, 1.92, 12.76], [-3.32, 1.92, 14.68], [-3.32, 0.0, 14.97], [-3.32, 1.92, 16.96], [-3.32, 0.0, 16.96], [-3.32, 0.0, 18.95], [-3.32, 1.92, 19.24], [-3.31, 1.92, 21.16], [-3.31, 0.0, 22.12], [-1.65, 0.91, 23.14], [-1.65, 0.88, 25.07], [-3.33, -0.07, 25.32], [-3.32, 3.83, 6.66], [-4.98, 2.87, 6.52], [-4.98, 2.87, 8.55], [-3.32, 3.83, 8.87], [-3.32, 3.84, 10.78], [-4.98, 2.88, 11.77], [-4.98, 4.8, 12.76], [-4.98, 4.8, 14.68], [-4.98, 2.88, 14.97], [-4.98, 4.8, 16.96], [-4.98, 2.88, 16.96], [-4.98, 2.88, 18.95], [-4.98, 4.8, 19.24], [-4.98, 4.78, 21.15], [-4.98, 2.9, 22.15], [-3.3, 3.86, 23.17], [-3.26, 3.9, 25.08], [-4.95, 2.95, 25.44], [-6.64, 3.83, 6.66], [-8.3, 2.87, 6.52], [-8.3, 2.87, 8.55], [-6.64, 3.83, 8.87], [-6.64, 3.84, 10.78], [0.0, 0.0, 11.77], [-6.64, -3.84, 12.76], [-6.64, -3.84, 14.68], [0.0, 0.0, 14.97], [-6.64, -3.84, 16.96], [0.0, 0.0, 16.96], [0.0, 0.0, 18.95], [-6.64, -3.84, 19.24], [-6.64, -3.83, 21.16], [-8.3, 2.87, 22.15], [-6.64, 3.84, 23.14], [-6.66, 3.85, 25.06], [-8.25, 2.86, 25.29], [-6.64, -1.92, 6.66], [-1.66, 2.87, 6.52], [-1.66, 2.87, 8.55], [-6.64, -1.92, 8.87], [-6.64, -1.92, 10.78], [-1.66, 2.88, 11.77], [-1.66, 4.8, 12.76], [-1.66, 4.8, 14.68], [-1.66, 2.88, 14.97], [-1.66, 4.8, 16.96], [-1.66, 2.88, 16.96], [-1.66, 2.88, 18.95], [-1.66, 4.8, 19.24], [-1.66, 4.8, 21.16], [-1.66, 2.86, 22.18], [-6.67, -1.93, 23.21], [-6.68, -1.93, 25.15], [-1.72, 2.81, 25.37], [-1.66, 6.71, 6.66], [-3.32, 5.75, 6.52], [-3.32, 5.75, 8.55], [-1.66, 6.71, 8.87], [-1.66, 6.71, 10.78], [-3.32, 5.75, 11.77], [-1.66, -0.96, 12.76], [-1.66, -0.96, 14.68], [-3.32, 5.75, 14.97], [-1.66, -0.96, 16.96], [-3.32, 5.75, 16.96], [-3.32, 5.75, 18.95], [-1.66, -0.96, 19.24], [-1.64, -0.96, 21.15], [-3.32, 5.76, 22.14], [-1.64, 6.7, 23.18], [-1.63, 6.72, 25.1], [-3.35, 5.82, 25.39], [-1.76, 0.63, 38.37], [-3.98, -0.21, 37.99], [-1.65, -1.02, 37.94], [-2.25, 7.24, 36.35], [-1.87, 0.67, 35.99], [-7.85, 2.73, 35.65], [-3.11, -0.52, 34.26], [-2.42, 7.3, 33.91], [-2.09, 0.74, 33.56], [-1.0, 0.36, 32.16], [-3.3, -0.45, 31.82], [-2.61, 7.38, 31.46], [-3.49, 1.24, 30.09], [-1.13, 0.42, 29.72], [-3.41, -0.38, 29.37], [-2.37, -0.71, 27.79], [-3.72, 1.31, 27.74], [-1.45, 0.6, 26.88], [-2.76, -2.25, 38.37], [-4.98, -3.09, 37.99], [-4.31, 4.73, 37.94], [-3.25, 4.36, 36.35], [-2.87, -2.21, 35.99], [-2.2, 5.61, 35.65], [-4.1, -3.4, 34.26], [-3.42, 4.42, 33.91], [-3.09, -2.14, 33.56], [-3.65, 6.12, 32.16], [-4.28, -3.33, 31.84], [-3.6, 4.49, 31.46], [-4.49, -1.64, 30.1], [-3.8, 6.18, 29.76], [-4.46, -3.27, 29.39], [-5.04, 4.99, 27.94], [-4.6, -1.57, 27.76], [-3.95, 6.23, 27.48], [-5.42, 3.5, 38.37], [-7.64, 2.66, 37.99], [-5.3, 1.86, 37.94], [-4.24, 1.49, 36.35], [-5.53, 3.54, 35.99], [-3.19, 2.73, 35.65], [-6.76, 2.36, 34.26], [-4.41, 1.55, 33.91], [-5.74, 3.62, 33.56], [-4.65, 3.24, 32.16], [-6.96, 2.42, 31.84], [-4.61, 1.61, 31.47], [-5.5, -4.53, 30.08], [-4.81, 3.29, 29.78], [-7.14, 2.48, 29.37], [-6.06, 2.1, 27.95], [-5.61, -4.48, 27.66], [-4.96, 3.33, 27.55], [-0.77, 3.5, 38.37], [-2.99, 2.66, 37.99], [-0.65, 1.86, 37.94], [-6.24, -4.27, 36.35], [-0.88, 3.54, 35.99], [-5.19, -3.02, 35.65], [-2.11, 2.36, 34.26], [-6.41, -4.21, 33.91], [-1.09, 3.62, 33.56], [-6.64, -2.52, 32.16], [-2.32, 2.43, 31.82], [-6.61, -4.14, 31.46], [-2.5, 4.1, 30.07], [-6.79, -2.49, 29.72], [-2.42, 2.48, 29.32], [-1.33, 2.15, 27.7], [-2.72, 4.16, 27.66], [-6.9, -2.28, 26.93], [-6.41, 0.63, 38.37], [-1.99, 5.54, 37.99], [-6.3, -1.02, 37.94], [-5.24, -1.39, 36.35], [-6.52, 0.67, 35.99], [-4.19, -0.14, 35.65], [-1.11, 5.24, 34.26], [-5.41, -1.33, 33.91], [-6.74, 0.74, 33.56], [-5.65, 0.36, 32.16], [-1.31, 5.3, 31.83], [-5.61, -1.27, 31.47], [-1.52, 6.97, 30.07], [-5.81, 0.39, 29.77], [-1.47, 5.34, 29.35], [-7.03, -0.78, 27.87], [-1.7, 7.02, 27.62], [-5.95, 0.47, 27.52]], "largest_force_eV_per_A": 0.042}, "run_times": ["structure search with the learned potential PET-MAD and D3 (216 atoms): 427 s on 16 vCPUs (Intel Xeon).", "r²SCAN+rVV10 potentials and edges of a bulk crystal in our DFT code (18 atoms): 10 s on 16 vCPUs (AMD EPYC).", "HSE06 band edges of a bulk crystal in our DFT code (18 atoms): 8 s on 16 vCPUs (AMD EPYC).", "r²SCAN+rVV10 relaxation of a slab in our DFT code, 5 runs (90 to 216 atoms): 60 to 446 s each on 16 vCPUs (AMD EPYC, Intel Xeon).", "r²SCAN+rVV10 single point of a slab in our DFT code, 5 runs (90 to 216 atoms): 43 to 353 s each on 16 vCPUs (AMD EPYC)."]}